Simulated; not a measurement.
{"property": "nucleation of a metal on a surface: a small cluster, flat against heaped", "metal": "Pt", "atoms": 2, "substrate": "bare TiN(100)", "series": ["Pt clusters on bare TiN(100), by the number of atoms", "Clusters of 2 atoms on bare TiN(100), by the metal", "Clusters of 2 Pt atoms, by the substrate"], "slab": "The slab was cut from the bulk crystal, with 4 atomic layers. The lowest 2 are held at the bulk's places. Its cell has 104 atoms. ", "method": "Plane-wave PAW DFT, with a dipole correction, a 3×3 k-mesh and 0.15 eV of Gaussian smearing, from which the energies are extrapolated to none. r²SCAN+rVV10 (cutoff 570 eV) chose the structures. RPBE (510 eV) and PBEsol (510 eV) relaxed those again wherever they give a value, with no wider search. All are on r²SCAN+rVV10's lattice. In the DFT code each final energy had a search for lower electronic states with collinear spins, which doesn't try every magnetic order. There is no spin–orbit, zero-point or thermal term, and no vibrations were calculated. The free atom is in each method's lowest state, which needn't be the real atom's.", "search": "The learned potentials PET-MAD-S v1.6.0 and PET-OMat-S v1.0.0 (with D3) and a third one relaxed 350 random, grown and altered starts, and any that split or came within 4.3 Å of its periodic image was dropped. r²SCAN+rVV10 at 450 eV on a 2×2 k-mesh shifted off Γ began to relax 13 of their low structures, and went on with 7, of which 2 had the full settings. A potential also chose some of the relaxations' steps, but every structure here ends on DFT's own forces (at most 0.06 eV/Å, or 0.08 in the other relaxed methods).", "definitions": "A cluster is heaped if an atom sits on top of others, or stands over 1.2 Å above one and clearly further from the slab, so an upright one counts. Any other is called flat, and can be tilted, puckered or even three-dimensional. Either may be a saddle. One under which a bond of the slab has parted counts apart, as reacted. Reactions, alloying and defects weren't searched for. But for their difference, the energies are of the lower of flat and heaped, and a positive binding is a gain.", "known_errors": "This method missed our own marks against measurements. In r²SCAN+rVV10, dimers' binding on metals had a median error of 47% (0.09 eV; always guessing the measured median gives 34%), too strong in 6 of 14, with the right sign in 10 of 11 changes over 0.1 eV. Lone atoms' binding, nearly all on metals, had a median error of 26% (0.53 eV; always guessing the measured median gives 15%), too strong in 21 of 26, with the right sign in 48 of 62 changes over 0.1 eV. Whether the flat cluster of six is the lower gave the observed wetting in 50 of 59 pairs, and wrongly said 'wets' in 9 and 'does not wet' in 0, while guessing that metals alone are wetted gets 50. No nitride, silica or passivated face was among these. A search of twice the effort from another seed, on 25 random pairs of this sort, ended over 0.1 eV lower for 8 of 129 structures and as much higher for 1 (by at most 1.2 eV, or 11% of that one's binding against free atoms). It found 6 forms that the first hadn't, and missed 3. With a denser mesh (and a metal one layer thicker) or a wider sheet, the binding per atom of 12 clusters of four against free atoms moved by at most 0.09 eV (2%). Heaped less flat moved by at most 0.11 eV (10% of its mean size), but for one case whose new search missed the lowest heap, by 2.0 eV.", "doubts": ["Some of these results are doubtful; see the notes after them."], "energies_eV": {"heaped less flat, for the whole cluster (positive if flat is lower)": {"r²SCAN+rVV10": 0.76, "RPBE": 0.27, "PBEsol": 0.46}, "binding per atom, against lone adatoms": {"r²SCAN+rVV10": 0.32, "RPBE": 0.22, "PBEsol": 0.39}, "binding of the last atom, against a lone adatom": {"r²SCAN+rVV10": 0.65, "RPBE": 0.44, "PBEsol": 0.78}, "energy per atom over the bulk metal": {"r²SCAN+rVV10": 1.49, "RPBE": 1.17, "PBEsol": 1.7}, "binding per atom, against free atoms": {"r²SCAN+rVV10": 4.62, "RPBE": 3.65, "PBEsol": 4.71}}, "agreement_on_the_sign": {"heaped less flat, for the whole cluster (positive if flat is lower)": "all 3 methods agree", "binding per atom, against lone adatoms": "all 3 methods agree"}, "structures_in_r²SCAN+rVV10": {"surface_cell_ang": [[10.77, 0.0], [0.0, 10.77]], "flat": {"shape": "a line", "raised_atoms": 0, "distances_between_neighbours_ang": [2.54], "each_atom's_nearest_in_the_slab_ang": ["Ti 2.57, Ti 2.57, N 2.70, N 2.83", "Ti 2.57, Ti 2.57, N 2.70, N 2.83"], "heights_over_the_clean_slab's_highest_atom_but_H_ang": [2.11, 2.11], "largest_move_of_a_slab_atom_but_H_ang": 0.28, "bader_charge_e": -1.23, "atoms'_Hirshfeld_moments_muB": [0.3, 0.3], "moment_of_the_cell_muB": 0.8, "work_function_eV": 3.84, "binding_within_the_cluster_lifted_off_and_frozen_eV": 3.22, "binding_of_that_frozen_cluster_to_the_slab_eV": 6.02, "distance_to_its_periodic_image_ang": 8.8, "atoms_from_its_middle_ang": ["Pt 1.06 -0.71 0.00", "Pt -1.06 0.71 0.00"], "nearest_slab_atoms_ang": ["Ti 0.43 -2.05 -2.10", "Ti -0.43 2.05 -2.10", "Ti -2.05 -0.40 -2.10", "Ti 2.05 0.40 -2.10", "N 0.00 0.00 -2.39", "N 2.55 -1.70 -2.19", "N -2.55 1.70 -2.19"]}, "heaped": {"shape": "a line", "raised_atoms": 1, "distances_between_neighbours_ang": [2.32], "each_atom's_nearest_in_the_slab_ang": ["N 4.32", "N 2.00"], "heights_over_the_clean_slab's_highest_atom_but_H_ang": [4.08, 1.76], "largest_move_of_a_slab_atom_but_H_ang": 0.24, "bader_charge_e": -0.89, "atoms'_Hirshfeld_moments_muB": [0.0, 0.0], "moment_of_the_cell_muB": 0.0, "work_function_eV": 4.35, "binding_within_the_cluster_lifted_off_and_frozen_eV": 3.69, "binding_of_that_frozen_cluster_to_the_slab_eV": 4.79, "distance_to_its_periodic_image_ang": 10.8, "atoms_from_its_middle_ang": ["Pt 0.00 0.00 1.16", "Pt 0.00 0.00 -1.16"], "nearest_slab_atoms_ang": ["N 0.01 0.00 -3.16", "Ti -2.09 -0.41 -3.00", "Ti 0.42 -2.09 -3.00", "Ti -0.41 2.10 -3.00", "Ti 2.10 0.42 -3.00"]}}, "lone_adatom": {"binding_against_the_free_atom_eV": {"r²SCAN+rVV10": 4.3, "RPBE": 3.43, "PBEsol": 4.32}, "in_r²SCAN+rVV10": {"each_atom's_nearest_in_the_slab_ang": ["Ti 2.50, Ti 2.50, N 2.74, N 2.74"], "heights_over_the_clean_slab's_highest_atom_but_H_ang": [2.09], "largest_move_of_a_slab_atom_but_H_ang": 0.22, "bader_charge_e": -0.84, "atoms'_Hirshfeld_moments_muB": [0.0], "moment_of_the_cell_muB": 0.0, "work_function_eV": 3.57}}, "free_atom's_unpaired_electrons": {"r²SCAN+rVV10": 2.0, "RPBE": 2.0, "PBEsol": 2.0}, "bulk_metal_cohesive_energy_eV": {"r²SCAN+rVV10": 6.11, "RPBE": 4.83, "PBEsol": 6.41}, "clean_slab_in_r²SCAN+rVV10": {"work_function_eV": 2.77}, "notes_on_the_results": {"doubts": ["The program questioned the state or energy of the free atom in PBEsol (fractionally_occupied_shell)."]}, "run_times": ["relaxations with a learned potential, and not DFT, 5 runs (105 to 106 atoms): 1 to 10 s each on one shared H100.", "search for a cluster's structures on the learned potential PET-MAD-S v1.6.0, 2 runs (105 to 106 atoms): 233 to 302 s each on 8 vCPUs (AMD EPYC).", "search for a cluster's structures on the learned potential PET-OMat-S v1.0.0, 2 runs (105 to 106 atoms): 195 to 483 s each on 8 vCPUs (AMD EPYC).", "r²SCAN+rVV10 points of a first look at a cluster, in the DFT code, 9 runs (105 to 106 atoms): 64 to 120 s each on 8 vCPUs (AMD EPYC, Intel Xeon).", "r²SCAN+rVV10 points of a first look at a cluster (first steps chosen on PET-MAD-S v1.6.0, corrected to them), in the DFT code, 4 runs (105 to 106 atoms): 77 to 97 s each on 8 vCPUs (AMD EPYC).", "r²SCAN+rVV10 points of a first look at a cluster (first steps chosen on PET-OMat-S v1.0.0, corrected to them), in the DFT code, 8 runs (105 to 106 atoms): 89 to 285 s each on 8 vCPUs (AMD EPYC, Intel Xeon).", "r²SCAN+rVV10 points that relax a cluster (first steps chosen on PET-OMat-S v1.0.0, corrected to them), in the DFT code, 2 runs (106 atoms): 264 to 745 s each on 8 vCPUs (AMD EPYC).", "r²SCAN+rVV10 points that relax a cluster, with the search for lower states (first steps chosen on PET-MAD-S v1.6.0, corrected to them), in the DFT code, 2 runs (105 to 106 atoms): 691 to 1,581 s each on 32 vCPUs (AMD EPYC).", "r²SCAN+rVV10 points that relax a cluster, with the search for lower states, in the DFT code (106 atoms): 457 s on 32 vCPUs (AMD EPYC).", "RPBE points that relax a cluster, with the search for lower states (first steps chosen on PET-MAD-S v1.6.0, corrected to them), in the DFT code, 2 runs (105 to 106 atoms): 212 to 361 s each on 32 vCPUs (AMD EPYC).", "PBEsol points that relax a cluster, with the search for lower states (first steps chosen on PET-MAD-S v1.6.0, corrected to them), in the DFT code, 2 runs (105 to 106 atoms): 263 to 294 s each on 32 vCPUs (AMD EPYC).", "r²SCAN+rVV10 single points of a cluster lifted off its slab, with the search for lower states, in the DFT code, 2 runs (2 atoms): 62 to 90 s each on 8 vCPUs (AMD EPYC).", "RPBE points that relax a cluster, with the search for lower states, in the DFT code (106 atoms): 282 s on 32 vCPUs (AMD EPYC).", "PBEsol points that relax a cluster, with the search for lower states, in the DFT code (106 atoms): 241 s on 32 vCPUs (AMD EPYC).", "r²SCAN+rVV10 relaxation of a clean slab (104 atoms): 848 s on 16 vCPUs (AMD EPYC).", "test of whether clusters break a slab's bonds, on the learned potential PET-MAD-S v1.6.0 (108 atoms): 149 s on 4 vCPUs (AMD EPYC).", "test of whether clusters break a slab's bonds, on the learned potential PET-OMat-S v1.0.0 (108 atoms): 136 s on 4 vCPUs (AMD EPYC).", "drawing of a cluster's random starts, 14 runs (105 to 110 atoms): 1 to 5 s each on 4 vCPUs (AMD EPYC, Intel Xeon).", "r²SCAN+rVV10 points that relax a cluster, with the search for lower states (first steps chosen on PET-OMat-S v1.0.0, corrected to them), in the DFT code (105 atoms): 1,259 s on 32 vCPUs (AMD EPYC).", "RPBE relaxation of a clean slab, 2 runs (104 atoms): 47 to 375 s each on 16 vCPUs (AMD EPYC).", "PBEsol relaxation of a clean slab, 2 runs (104 atoms): 39 to 333 s each on 16 vCPUs (AMD EPYC).", "r²SCAN+rVV10 single point of a clean slab, with the search for lower states, in the DFT code (104 atoms): 1,372 s on 16 vCPUs (Intel Xeon).", "r²SCAN+rVV10 states of a free atom in the DFT code (1 atoms): 323 s on 8 vCPUs (AMD EPYC).", "r²SCAN+rVV10 relaxation of a bulk metal in the DFT code (1 atoms): 10 s on 8 vCPUs (AMD EPYC).", "RPBE single point of a clean slab, with the search for lower states, in the DFT code (104 atoms): 346 s on 16 vCPUs (AMD EPYC).", "RPBE states of a free atom in the DFT code (1 atoms): 31 s on 8 vCPUs (AMD EPYC).", "RPBE relaxation of a bulk metal in the DFT code (1 atoms): 9 s on 8 vCPUs (AMD EPYC).", "PBEsol single point of a clean slab, with the search for lower states, in the DFT code (104 atoms): 349 s on 16 vCPUs (AMD EPYC).", "PBEsol states of a free atom in the DFT code (1 atoms): 22 s on 8 vCPUs (AMD EPYC).", "PBEsol relaxation of a bulk metal in the DFT code (1 atoms): 7 s on 8 vCPUs (AMD EPYC)."]}